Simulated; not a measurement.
{"series": "Adsorption of MeCHO on metals with adsorbed O", "what_changes": "the metal, with its usual cover of O", "about": "These values are gathered from the members' own records, and the series may have further members that aren't given here. A pair of members is compared in the methods that have both. The methods disagree on it if two put it in opposite orders, each by more than any stated margin, and it's otherwise too close to tell if one is within that margin. Signs are counted likewise. A percentage is null where the mean size is within the margin. Agreement between methods doesn't show that they're right.", "quantities": [{"quantity": "adsorption energy, in eV", "methods_and_checks": ["Plane-wave PAW DFT, with one adsorbate in a periodic slab's cell. A learned potential proposed the poses, r²SCAN+rVV10 relaxed the best, and the other functionals took its lowest structure, which they relaxed again on metals and left as it was elsewhere, so another form may be lower in them. Each value is for the lowest structure found in which the adsorbate stays whole, counted from the clean slab and the free adsorbate, and is negative for binding. A member that reacted in every start, or in effect in its lowest structure, is missing. Reactions weren't searched for and no barrier was calculated, so a member with no remark on a lower product may be only metastable too. Members can also differ in their cell, as each one's coverage shows, and unlike surfaces in their slab's thickness and in how fully they're ended."], "members": [{"member": "Mo(110), with half a layer of O in threefold hollows (2×1)", "note": "0.9 per nm²; O bonded to the surface's Mo at 2.06 Å; its class is unchecked against measurements", "r²SCAN+rVV10": -1.57, "rev-vdW-DF2": -1.34, "vdW-DF2": -0.71}, {"member": "Ru(0001), with a quarter layer of O in hcp hollows (2×2)", "note": "1.0 per nm²; O bonded to the surface's Ru at 2.13 Å; its class is unchecked against measurements", "r²SCAN+rVV10": -1.21, "rev-vdW-DF2": -1.04, "vdW-DF2": -0.83}, {"member": "W(110), with half a layer of O in threefold hollows (2×1)", "note": "0.9 per nm²; O bonded to the surface's W at 2.08 Å; its class is unchecked against measurements", "r²SCAN+rVV10": -1.76, "rev-vdW-DF2": -1.52, "vdW-DF2": -0.91}], "agreement": {"margin": 0.05, "all methods": {"on_each_member's_sign": {"agree": 3, "disagree": 0}, "on_each_pair's_order": {"agree": 2, "disagree": 1}}, "rev-vdW-DF2 against r²SCAN+rVV10": {"on_each_member's_sign": {"agree": 3, "disagree": 0}, "on_each_pair's_order": {"agree": 3, "disagree": 0}, "mean_difference": 0.213, "mean_absolute_difference_as_percent_of_the_mean_size": 14.1, "mean_absolute_difference_in_changes_between_members_as_percent_of_their_mean_size": 12.7}, "vdW-DF2 against r²SCAN+rVV10": {"on_each_member's_sign": {"agree": 3, "disagree": 0}, "on_each_pair's_order": {"agree": 2, "disagree": 1}, "mean_difference": 0.697, "mean_absolute_difference_as_percent_of_the_mean_size": 46.0, "mean_absolute_difference_in_changes_between_members_as_percent_of_their_mean_size": 87.3}}}]}